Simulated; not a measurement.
{"material": "P-62m Pd₂Ge(10-10) on P2₁3 RuSi(100)", "family": "metals on semiconductors and insulators", "design": {"substrate": "RuSi", "film": "Pd2Ge", "fit": 1}, "method": "One abrupt interface between two stoichiometric slabs in vacuum, at 0 K, with the film strained to the substrate. Indices are on the axes of each space group's standard setting. Each crystal was relaxed beforehand in r²SCAN+rVV10 in VASP. The learned potential PET-MAD ranked its faces and endings, and with D3 chose the arrangement, and but for magnetic metals and some other magnets set the film's thinning and inner displacements and each slab's far face, which DFT holds as they are. r²SCAN+rVV10 in our DFT code (PAW, 480 eV, dipole correction) relaxed up to 6 Å on each side of the interface, and the same atoms of each slab alone, for up to three pairs of endings. The values are those of the pair whose joined cell has the lowest energy in that DFT, once their unlike far faces are allowed for. The joined cells have the same atoms, and what one far face costs more than another is taken from single points of the same method, on slabs as wide as one repeat of the ending, which have those far faces, as the potential relaxed them, under the same top. Band edges are those of the unstrained bulk crystals in HSE06, plus any spin–orbit shift, lined up by the atoms' potentials in each slab's middle, and followed to the interface along any field there. The spin–orbit shifts of RuSi are HSE06's own, on that build. They're how far the whole zone's edges move, against the mean potential, when the coupling is turned on.", "check_against_measurements": {"summary": "The barriers were compared with published measurements on 249 pairs, whatever face was measured and with a pair's two barriers related by its measured gap, and were 0.45 eV off for electrons and 0.53 for holes (root mean square), with the largest misses on wide gaps. Their differences between two substrates under one metal beat predicting none, though for electrons only narrowly without the gaps of over 5 eV, but those between two metals on one substrate didn't: they were 0.44 eV off against 0.38, though 70% of those measured at 0.2 eV or more had the right sign. The works were compared with those of 62 pairs, mostly from liquid drops on ceramics or glass and then raised by 28% (the median by which the solid metals' calculated surface energies exceed their liquids' measured surface tensions), and were 0.76 J/m² too high on average, most of all on nitrides, SiC and diamond, and their differences were worse than predicting none (1.04 against 0.54 J/m²). The dipole is unchecked. Where two metals' barriers were calculated to differ by 0.65 eV or more, the measured difference was typically a third of that, so a ranking of metals is the calculation's, and may not hold in real contacts. The 25 electron barriers that were calculated at 0.6 eV or less, with 1.5 eV or more for holes, were 0.5 eV too low on average. About a fifth of the library was added after this comparison: most of its magnets, ordered alloys and semimetals, every crystal of over 24 atoms, and those with Pr, Nd or a noble gas. Eleven electron barriers with those metals, seven of them Cr's, were then 0.77 eV off, or 0.43 without Cr on BN, which was 2.2 eV too low. Three more were stopped unfinished.", "properties": {"electron barrier": {"bar": "missed, with an error in a change of substrate of 0.63 eV, against a bar of 0.40 and 1.31 for predicting no change", "least_change_taken_as_resolved": "0.65 eV"}, "hole barrier": {"bar": "missed, with an error in a change of substrate of 0.80 eV, against a bar of 0.40 and 1.71 for predicting no change", "least_change_taken_as_resolved": "0.8 eV"}}, "failed": {"a barrier's change between two metals on one substrate": "an error of 0.44 eV, against a bar of 0.40 and 0.38 for predicting no change", "work of separation": "an error in a change of 1.04 J/m², against a bar of 0.45 and 0.54 for predicting no change"}}, "known_limit": "Against measurements of liquid metals on crystals with a gap, this method's works of separation did worse than predicting no change. They are those of ideal, clean faces, and can be many times the measured ones, above all on diamond, SiC and nitrides.", "warnings": ["Nothing tests how far the two crystals would react in time, or whether this interface could be grown. Other faces, endings or oxygen contents can give very different values."], "caution": "Some of these results are doubtful; see the notes after them.", "substrate": {"formula": "RuSi", "space_group": "P2_13", "lattice_lengths_A": [4.701, 4.701, 4.701], "face": "(100)", "cells_in_the_ending": 1, "outer_planes_before_relaxing": "RuSi, RuSi at 1.1 Å, RuSi at 2.4 Å", "on_the_relaxed_bare_face": "each element's outermost atom lies at a depth of 0.0 Å for Ru and 0.1 Å for Si", "hse06_gap_eV": 0.64, "r2scan_rvv10_gap_without_spin_orbit_coupling_eV": 0.3, "spin_orbit_coupling_included": true, "bare_ionisation_energy_eV": 4.93, "bare_electron_affinity_eV": 4.29}, "film": {"formula": "Pd2Ge", "space_group": "P-62m", "lattice_lengths_A": [6.668, 6.668, 3.485], "face": "(10-10)", "cells_in_the_ending": 1, "outer_planes_before_relaxing": "Pd, Ge at 0.3 Å, Pd at 0.7 Å, Pd₂Ge at 2.3 Å", "on_the_relaxed_bare_face": "each element's outermost atom lies at a depth of 0.0 Å for Pd and 0.2 Å for Ge", "note": "The lattice lengths are the unstrained crystal's, and the bare levels the strained film's.", "bare_work_function_eV": 4.88}, "fit": "2 cells of Pd₂Ge(10-10) on 2 of RuSi(100), in 44.2 Å² and 116 atoms; the film is strained by −0.3% and −4.6% in the plane and +3.7% along its normal", "values": {"electron_barrier_eV": 0.41, "hole_barrier_eV": 0.23, "work_of_separation_J_per_m2": 3.13, "shortest_distance_across_A": 2.37, "interface_dipole_eV": 0.18}, "standard_errors": {"work_of_separation_J_per_m2": 0.04, "electron_barrier_eV": 0.2, "hole_barrier_eV": 0.2, "interface_dipole_eV": 0.21, "shortest_distance_across_A": 0.01}, "definitions": {"electron_barrier_eV": "The substrate's conduction edge less the Fermi level.", "hole_barrier_eV": "The Fermi level less the substrate's valence edge.", "work_of_separation_J_per_m2": "The energy to part the interface into two relaxed slabs, with the film still strained.", "shortest_distance_across_A": "The shortest distance between an atom of the substrate and one of the film.", "interface_dipole_eV": "How far joining raises the film's levels against the substrate's, from where a common vacuum level puts them.", "standard_errors": "Rough allowances for tied endings, a field in a slab, charge in r²SCAN's bands or a semimetal's gap on the k-mesh. They aren't statistical, and leave out the method's own error."}, "search": ["the learned potential PET-MAD, with D3's dispersion, relaxed 96 placings of 3 pairs of endings, and has a work of separation of 3.43 J/m² for this one", "RuSi ends, before relaxing and in one cell of its face, in RuSi, RuSi at 1.1 Å, RuSi at 2.4 Å", "Pd₂Ge ends, before relaxing and in one cell of its face, in Pd, Ge at 0.3 Å, Pd at 0.7 Å, Pd₂Ge at 2.3 Å"], "other_endings": ["in the same DFT with Pd₂Ge ending in Pd₂Ge, Pd at 1.5 Å, Ge at 1.9 Å, Pd at 2.3 Å, which ranks 0.03 J/m² behind: electron barrier 0.41 eV, hole barrier 0.24 eV, dipole +0.07 eV and work of separation 3.05 J/m², with a bare work function of 4.77 eV for Pd₂Ge and Ge–Ru nearest across (its joined cell's furthest atom, of Ge, moved 0.51 Å; less sure, for charge in r²SCAN's own bands and states deep in a bare slab's gap)", "in the same DFT with Pd₂Ge ending in Pd, Ge at 0.4 Å, Pd at 0.7 Å, Pd at 2.0 Å, which ranks 0.10 J/m² behind: electron barrier 0.41 eV, hole barrier 0.24 eV, dipole +0.02 eV and work of separation 3.22 J/m², with a bare work function of 4.72 eV for Pd₂Ge and Pd–Si nearest across (its joined cell's furthest atom, of Pd, moved 0.79 Å; less sure, for charge in r²SCAN's own bands and states deep in a bare slab's gap)", "another pair of endings ties with the first in this ranking, so its values could have come first"], "bonding": "shortest distance across 2.37 Å (Ge–Ru, the film's atom first); contacts within 1.17 times their covalent radii and 0.7 Å of both atoms' shortest: Ge–Ru 4.5 per nm² at 2.37–2.64 Å, Pd–Si 13.6 per nm² at 2.37–2.71 Å, Pd–Ru 13.6 per nm² at 2.59–3.02 Å, Ge–Si 2.3 per nm² at 2.62 Å", "structure": {"cell_A": [[4.701, 4.701, 0.0], [-4.701, 4.701, 0.0], [0.0, 0.0, 48.0]], "symbols": "Ru Si Si Ru Ru Si Si Ru Ru Si Si Ru Ru Si Si Ru Ru Si Si Ru Ru Si Si Ru Ru Si Si Ru Ru Si Si Ru Ru Si Si Ru Ru Si Si Ru Ru Si Si Ru Ru Si Si Ru Ru Si Si Ru Ru Si Si Ru Ru Si Si Ru Ru Si Si Ru Ru Si Si Ru Ru Si Si Ru Ru Si Si Ru Ru Si Si Ru Pd Ge Pd Pd Pd Ge Pd Ge Pd Pd Ge Pd Pd Pd Ge Pd Ge Pd Pd Ge Pd Pd Pd Ge Pd Ge Pd Pd Ge Pd Pd Pd Ge Pd Ge Pd", "substrate_atoms": 80, "positions_from_the_learned_potential_A": [[0.49, 2.01, 7.07], [-1.82, 7.5, 7.1], [0.42, 4.34, 7.79], [-1.85, 5.18, 7.95], [1.84, 2.91, 9.28], [-0.42, 6.64, 9.29], [-2.75, 5.13, 10.16], [-0.55, 8.85, 10.3], [0.55, 1.79, 11.52], [-1.93, 7.47, 11.67], [0.41, 4.29, 12.49], [-1.79, 5.27, 12.64], [1.79, 2.92, 13.86], [-0.41, 6.64, 14.02], [-2.76, 5.11, 14.84], [4.14, 4.14, 14.99], [0.56, 1.79, 16.21], [2.76, 2.76, 16.37], [0.41, 4.29, 17.19], [-1.79, 5.27, 17.34], [1.79, 2.92, 18.57], [-0.41, 6.64, 18.72], [-2.76, 5.11, 19.54], [4.14, 4.14, 19.69], [0.56, 1.79, 20.92], [2.76, 2.76, 21.07], [0.41, 4.29, 21.89], [-1.79, 5.27, 22.05], [1.79, 2.92, 23.27], [-0.41, 6.64, 23.42], [-2.77, 5.12, 24.23], [-0.56, 8.84, 24.38], [0.55, 1.8, 25.61], [2.72, 2.81, 25.76], [0.4, 4.28, 26.64], [-1.82, 5.29, 26.64], [1.79, 2.87, 28.0], [-0.41, 6.64, 28.07], [-2.98, 5.21, 28.73], [-0.43, 8.95, 28.83], [0.49, 6.71, 7.07], [-1.82, 2.8, 7.1], [-4.28, 4.34, 7.79], [2.85, 5.18, 7.95], [-2.86, 2.91, 9.28], [-0.42, 1.94, 9.29], [1.95, 5.13, 10.16], [-0.55, 4.15, 10.3], [0.55, 6.49, 11.52], [-1.93, 2.77, 11.67], [-4.29, 4.29, 12.49], [2.92, 5.27, 12.64], [1.79, 7.62, 13.86], [-0.41, 1.94, 14.02], [1.94, 5.11, 14.84], [-0.56, 4.14, 14.99], [0.56, 6.49, 16.21], [-1.94, 2.76, 16.37], [-4.29, 4.29, 17.19], [2.92, 5.27, 17.34], [1.79, 7.62, 18.57], [-0.41, 1.94, 18.72], [1.94, 5.11, 19.54], [-0.56, 4.14, 19.69], [0.56, 6.49, 20.92], [-1.94, 2.76, 21.07], [-4.29, 4.29, 21.89], [2.92, 5.27, 22.05], [1.79, 7.62, 23.27], [-0.41, 1.94, 23.42], [1.93, 5.11, 24.24], [-0.55, 4.14, 24.39], [0.57, 6.48, 25.61], [-1.93, 2.77, 25.75], [0.43, 8.97, 26.56], [2.88, 5.27, 26.67], [1.85, 7.54, 27.95], [-0.45, 1.95, 28.22], [1.89, 5.13, 28.87], [-0.63, 4.31, 29.04], [0.54, 1.37, 40.93], [0.43, 8.31, 40.7], [-1.31, 6.58, 40.51], [3.43, 4.26, 38.82], [-3.16, 4.73, 38.67], [1.66, 2.49, 38.86], [-1.3, 6.59, 37.16], [0.42, 8.31, 36.78], [0.68, 1.52, 36.41], [3.02, 3.86, 35.14], [-1.92, 5.96, 34.84], [-3.67, 4.24, 34.39], [1.1, 1.94, 32.81], [-0.7, 7.01, 32.93], [3.92, 4.81, 32.74], [-3.66, 4.4, 31.1], [-1.67, 5.78, 30.91], [2.72, 3.49, 30.77], [-1.81, 3.72, 40.93], [2.78, 5.96, 40.7], [1.04, 4.22, 40.51], [1.08, 6.62, 38.82], [-0.81, 2.38, 38.67], [-0.7, 4.84, 38.86], [1.05, 4.24, 37.16], [2.77, 5.95, 36.78], [-1.67, 3.87, 36.41], [0.71, 6.24, 35.22], [0.43, 3.61, 34.82], [-1.3, 1.87, 34.4], [-1.28, 4.26, 32.89], [1.44, 4.83, 32.88], [1.73, 7.22, 32.62], [-1.28, 1.63, 30.72], [0.33, 3.52, 31.05], [0.63, 6.49, 30.39]], "relaxed_positions_A": [[0.49, 2.01, 7.07], [-1.82, 7.5, 7.1], [0.42, 4.34, 7.79], [-1.85, 5.18, 7.95], [1.84, 2.91, 9.28], [-0.42, 6.64, 9.29], [-2.75, 5.13, 10.16], [-0.55, 8.85, 10.3], [0.55, 1.79, 11.52], [-1.93, 7.47, 11.67], [0.41, 4.29, 12.49], [-1.79, 5.27, 12.64], [1.79, 2.92, 13.86], [-0.41, 6.64, 14.02], [-2.76, 5.11, 14.84], [4.14, 4.14, 14.99], [0.56, 1.79, 16.21], [2.76, 2.76, 16.37], [0.41, 4.29, 17.19], [-1.79, 5.27, 17.34], [1.79, 2.92, 18.57], [-0.41, 6.64, 18.72], [-2.76, 5.11, 19.54], [4.14, 4.14, 19.69], [0.56, 1.79, 20.92], [2.76, 2.76, 21.07], [0.41, 4.29, 21.89], [-1.79, 5.27, 22.05], [1.79, 2.92, 23.27], [-0.41, 6.64, 23.42], [-2.77, 5.12, 24.25], [-0.56, 8.83, 24.38], [0.55, 1.8, 25.6], [2.72, 2.82, 25.77], [0.4, 4.29, 26.65], [-1.81, 5.3, 26.67], [1.78, 2.87, 27.99], [-0.42, 6.64, 28.11], [-2.98, 5.19, 28.76], [-0.45, 8.98, 28.88], [0.49, 6.71, 7.07], [-1.82, 2.8, 7.1], [-4.28, 4.34, 7.79], [2.85, 5.18, 7.95], [-2.86, 2.91, 9.28], [-0.42, 1.94, 9.29], [1.95, 5.13, 10.16], [-0.55, 4.15, 10.3], [0.55, 6.49, 11.52], [-1.93, 2.77, 11.67], [-4.29, 4.29, 12.49], [2.92, 5.27, 12.64], [1.79, 7.62, 13.86], [-0.41, 1.94, 14.02], [1.94, 5.11, 14.84], [-0.56, 4.14, 14.99], [0.56, 6.49, 16.21], [-1.94, 2.76, 16.37], [-4.29, 4.29, 17.19], [2.92, 5.27, 17.34], [1.79, 7.62, 18.57], [-0.41, 1.94, 18.72], [1.94, 5.11, 19.54], [-0.56, 4.14, 19.69], [0.56, 6.49, 20.92], [-1.94, 2.76, 21.07], [-4.29, 4.29, 21.89], [2.92, 5.27, 22.05], [1.79, 7.62, 23.27], [-0.41, 1.94, 23.42], [1.93, 5.11, 24.25], [-0.56, 4.14, 24.39], [0.56, 6.49, 25.6], [-1.94, 2.78, 25.75], [0.42, 8.98, 26.58], [2.88, 5.28, 26.67], [1.82, 7.56, 27.93], [-0.45, 1.93, 28.23], [1.93, 5.12, 28.91], [-0.66, 4.22, 29.06], [0.59, 1.34, 40.99], [0.49, 8.29, 40.75], [-1.25, 6.55, 40.56], [3.49, 4.24, 38.87], [-3.1, 4.7, 38.73], [1.71, 2.46, 38.92], [-1.24, 6.57, 37.21], [0.48, 8.28, 36.83], [0.74, 1.49, 36.46], [3.05, 3.81, 35.16], [-1.88, 5.94, 34.89], [-3.64, 4.24, 34.45], [1.12, 1.88, 32.79], [-0.7, 6.95, 32.94], [3.96, 4.77, 32.73], [-3.59, 4.26, 31.13], [-1.68, 5.73, 30.97], [2.74, 3.44, 30.8], [-1.76, 3.7, 40.99], [2.84, 5.94, 40.75], [1.1, 4.2, 40.56], [1.14, 6.59, 38.87], [-0.75, 2.35, 38.73], [-0.64, 4.82, 38.92], [1.11, 4.22, 37.21], [2.83, 5.93, 36.83], [-1.61, 3.85, 36.46], [0.77, 6.22, 35.24], [0.48, 3.58, 34.88], [-1.22, 1.81, 34.47], [-1.26, 4.19, 32.96], [1.47, 4.76, 32.91], [1.74, 7.16, 32.77], [-1.34, 1.67, 30.78], [0.35, 3.5, 31.07], [0.59, 6.44, 30.35]], "largest_force_eV_per_A": 0.041}, "notes_on_the_results": {"warnings": ["Alone, the slab of RuSi has states deep in its gap, as a face that isn't fully reconstructed does. Its bare levels, the dipole and the work may therefore be far from a real surface's, and so may the line-up where the crystals hardly bond.", "The Fermi level has reached r²SCAN's own valence band, whose carriers hold it back, so the barriers are less sure. The edges are read just behind the relaxed atoms.", "The comparison with measurements ranked the pairs of endings by their works of separation less the learned potential's costs of cutting their faces, and wasn't repeated with this ranking.", "The comparison with measurements had no search of the whole zone, and took every spin–orbit shift from r²SCAN, so it doesn't test how the edges of RuSi are found here."]}, "run_times": ["structure search with the learned potential PET-MAD and D3 (116 atoms): 222 s on 16 vCPUs (AMD EPYC).", "r²SCAN+rVV10 potentials and edges of a bulk crystal in our DFT code (8 atoms): 6 s on 16 vCPUs (AMD EPYC).", "HSE06 band edges of a bulk crystal in our DFT code (8 atoms): 9 s on 16 vCPUs (AMD EPYC).", "r²SCAN+rVV10 relaxation of a slab in our DFT code, 7 runs (36 to 116 atoms): 63 to 670 s each on 16 vCPUs (Intel Xeon).", "r²SCAN+rVV10 single point of a slab in our DFT code, 7 runs (36 to 116 atoms): 68 to 824 s each on 16 vCPUs (Intel Xeon).", "r²SCAN+rVV10 single points of two or three slabs that differ in their far faces, for the ranking, in our DFT code, 2 runs (18 to 27 atoms): 124 to 391 s each on 16 vCPUs (Intel Xeon).", "HSE06 band edges of RuSi, at listed points and over the zone, in our DFT code (8 atoms): 16 s on 16 vCPUs (Intel Xeon).", "HSE06 band edges of RuSi over the zone, without and with spin–orbit coupling, each started from r²SCAN, in our DFT code (8 atoms): 74 s on 16 vCPUs (Intel Xeon)."]}